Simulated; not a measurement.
{"formula": "Ca5Ti2N6", "space_group": "P-1", "property": "Bader charges", "method": {"name": "r²SCAN, with Bader's analysis of the density", "program": "our DFT code", "known_error": "In our tests on over 100 crystals, our DFT code's and VASP's mean charges of an element differed by 0.01 e in the median, and by about 0.3 e at most, in perchlorates, where our DFT code's match a calculation with all the electrons."}, "notes": ["Sites are numbered by element in the order of the structure's list, and are given only where an element's atoms differ by 0.05 e or more.", "A Bader charge is not an oxidation state: in a salt it's usually smaller, and in an alloy it also counts how the atoms share the space.", "Our own script averages the atoms' charges, and gives any maximum of the density on a bond between two like atoms of a non-metal or metalloid to those atoms.", "The remaining notes are on the crystal's structure and ground state.", "The gap in r²SCAN is typically 20 to 30% too narrow, by our tests."], "caution": "The crystal's structure or ground state is in some doubt; see the notes after the results.", "structure": {"cell": {"a": 6.005, "b": 8.882, "c": 8.777, "alpha": 108.3, "beta": 109.64, "gamma": 102.81}, "sites": [["Ca", "2i", -0.0624, 0.0141, 0.1731], ["Ca", "2i", 0.0436, 0.4226, 0.3174], ["Ca", "2i", 0.1923, 0.3974, 0.9569], ["Ca", "2i", 0.2049, 0.8843, 0.476], ["Ca", "2i", 0.3732, 0.8711, 0.1082], ["Ti", "2i", 0.4227, 0.2954, 0.6308], ["Ti", "2i", 0.5316, 0.7291, 0.7334], ["N", "2i", 0.2417, 0.1656, 0.714], ["N", "2i", 0.136, 0.2185, 0.0889], ["N", "2i", 0.3368, 0.837, 0.8136], ["N", "2i", 0.3092, 0.4865, 0.626], ["N", "2i", 0.2237, 0.6462, 0.2175], ["N", "2i", 0.3734, 0.1361, 0.3989]], "relaxed_in": "r²SCAN", "starting_structure": "a guess, made by putting other elements into another crystal's structure, and relaxing or resizing it with learned potentials"}, "values": {"mean_charges_e": {"Ca": 1.44, "Ti": 1.92, "N": -1.84}, "charges_of_unlike_sites_e": {"Ca1": 1.41, "Ca2": 1.46, "Ca3": 1.41, "Ca4": 1.47, "Ca5": 1.45, "N1": -1.85, "N2": -1.84, "N3": -1.8, "N4": -1.84, "N5": -1.88, "N6": -1.83}, "mean_basin_volumes_Å3": {"Ca": 13.1, "Ti": 8.9, "N": 18.6}}, "ground_state": {"method": "r²SCAN", "program": "our DFT code", "energy_above_hull_meV_per_atom": 10, "magnetic_order": "none"}, "notes_on_the_results": {"notes": ["The remaining notes are on the crystal's structure and ground state.", "The crystal's relaxation moved far from the starting structure."]}, "run_times": {"this_property": ["Our DFT code, r²SCAN single point with Bader charges (26 atoms, 112 k-points): 22 s on 16 vCPUs (AMD EPYC)."]}}